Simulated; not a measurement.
{"series": "Adsorption of PH3 on α-Al₂O₃(1-102)", "what_changes": "how the surface is ended", "about": "These values are gathered from the members' own records, and the series may have further members that aren't given here. A pair of members is compared in the methods that have both. The methods disagree on it if two put it in opposite orders, each by more than any stated margin, and it's otherwise too close to tell if one is within that margin. Signs are counted likewise. A percentage is null where the mean size is within the margin. Agreement between methods doesn't show that they're right.", "quantities": [{"quantity": "adsorption energy, in eV", "methods_and_checks": ["Plane-wave PAW DFT, with one adsorbate in a periodic slab's cell. A learned potential proposed the poses, r²SCAN+rVV10 relaxed the best, and the other functionals took its lowest structure, which they relaxed again on metals and left as it was elsewhere, so another form may be lower in them. Each value is for the lowest structure found in which the adsorbate stays whole, counted from the clean slab and the free adsorbate, and is negative for binding. A member that reacted in every start, or in effect in its lowest structure, is missing. Reactions weren't searched for and no barrier was calculated, so a member with no remark on a lower product may be only metastable too. Members can also differ in their cell, as each one's coverage shows, and unlike surfaces in their slab's thickness and in how fully they're ended."], "members": [{"member": "bare α-Al₂O₃(1-102)", "note": "0.8 per nm²; P bonded to the surface's Al at 2.52 Å; its class is unchecked against measurements", "r²SCAN+rVV10": -0.89, "rev-vdW-DF2": -0.81, "RPBE-D3": -0.83, "HSE06-D3": -1.0, "ωB97M-V": -0.87}, {"member": "fluorinated α-Al₂O₃(1-102), with 8.2 terminal F and 8.2 bridging F per nm²", "note": "0.8 per nm²; P bonded to the surface's Al at 2.44 Å, with 2 Al–O and 1 Al–F bonds of the slab opened; counted from a metastable form of the clean slab; its class is unchecked against measurements", "r²SCAN+rVV10": -1.37, "rev-vdW-DF2": -1.23, "RPBE-D3": -1.2, "HSE06-D3": -1.39, "ωB97M-V": -1.32}, {"member": "hydroxylated α-Al₂O₃(1-102), with 4.1 terminal OH and 4.1 bridging OH per nm²", "note": "0.8 per nm²; P bonded to the surface's Al at 2.52 Å; counted from a metastable form of the clean slab; its class is unchecked against measurements", "r²SCAN+rVV10": -0.95, "rev-vdW-DF2": -0.81, "RPBE-D3": -0.83, "HSE06-D3": -1.05, "ωB97M-V": -0.95}], "agreement": {"margin": 0.05, "all methods": {"on_each_member's_sign": {"agree": 3, "disagree": 0}, "on_each_pair's_order": {"agree": 2, "disagree": 0, "too_close_to_tell": 1}}, "rev-vdW-DF2 against r²SCAN+rVV10": {"on_each_member's_sign": {"agree": 3, "disagree": 0}, "on_each_pair's_order": {"agree": 2, "disagree": 0, "too_close_to_tell": 1}, "mean_difference": 0.12, "mean_absolute_difference_as_percent_of_the_mean_size": 11.2, "mean_absolute_difference_in_changes_between_members_as_percent_of_their_mean_size": 12.5}, "RPBE-D3 against r²SCAN+rVV10": {"on_each_member's_sign": {"agree": 3, "disagree": 0}, "on_each_pair's_order": {"agree": 2, "disagree": 0, "too_close_to_tell": 1}, "mean_difference": 0.117, "mean_absolute_difference_as_percent_of_the_mean_size": 10.9, "mean_absolute_difference_in_changes_between_members_as_percent_of_their_mean_size": 22.9}, "HSE06-D3 against r²SCAN+rVV10": {"on_each_member's_sign": {"agree": 3, "disagree": 0}, "on_each_pair's_order": {"agree": 2, "disagree": 0, "too_close_to_tell": 1}, "mean_difference": -0.0767, "mean_absolute_difference_as_percent_of_the_mean_size": 7.2, "mean_absolute_difference_in_changes_between_members_as_percent_of_their_mean_size": 18.8}, "ωB97M-V against r²SCAN+rVV10": {"on_each_member's_sign": {"agree": 3, "disagree": 0}, "on_each_pair's_order": {"agree": 3, "disagree": 0}, "mean_difference": 0.0233, "mean_absolute_difference_as_percent_of_the_mean_size": 2.2, "mean_absolute_difference_in_changes_between_members_as_percent_of_their_mean_size": 10.4}}}]}